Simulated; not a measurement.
{"formula": "Sr5Au4Ge", "space_group": "P4/mmm", "property": "plasma frequency and Fermi velocity", "method": {"name": "r²SCAN", "program": "The DFT code and BoltzTraP2 26.3.1", "known_error": "In our tests on 28 metals, its plasma frequencies missed the measured ones by 13% in the median and were mostly too high, most of all in the magnets Fe and FeSn, at 1.7 and 2.6 times the measured."}, "notes": ["BoltzTraP2 interpolated the bands from 507 irreducible k-points. The sums over the Fermi surface are at 300 K, without spin–orbit coupling. The plasma frequency is Drude's, unscreened. All electrons are taken to have one mean free path λ, which isn't calculated. Correlations that make electrons heavier are left out."], "structure": {"cell": {"a": 3.799, "c": 19.255}, "sites": [["Sr", "1a", 0, 0, 0], ["Sr", "2g", 0, 0, 0.1986], ["Sr", "2g", 0, 0, 0.3999], ["Au", "2h", 0.5, 0.5, 0.0977], ["Au", "2h", 0.5, 0.5, 0.2962], ["Ge", "1d", 0.5, 0.5, 0.5]], "relaxed_in": "r²SCAN", "starting_structure": "a guess, made by putting other elements into a known structure and scaling its cell"}, "values": {"plasma_frequency_eV": 4.48, "rms_fermi_velocity_1e5_m_per_s": 6.07, "resistivity_times_mean_free_path_1e-16_ohm_m2": 16.2, "lowest_plasma_frequency_eV": 3.11, "highest_plasma_frequency_eV": 5.02, "resistivity_times_mean_free_path_along_best_axis_1e-16_ohm_m2": 12.7, "resistivity_times_mean_free_path_along_worst_axis_1e-16_ohm_m2": 36.1}, "ground_state": {"method": "r²SCAN", "program": "dft", "energy_above_hull_meV_per_atom": 82, "magnetic_order": "none"}, "notes_on_the_results": {"notes": ["The plasma frequency is 5.02 eV in the ab plane and 3.11 along c, with a root mean square of 4.48. On their own k-mesh, these sums have 0.58 states per eV and atom at the Fermi level.", "The resistivity times λ is 12.7 × 10⁻¹⁶ Ω m² in the ab plane and 36.1 along c, with a harmonic mean of 16.2."]}, "run_times": {"this_property": ["r²SCAN single point with band energies (10 atoms, 162 k-points, bands at 44 k-points): 22 s on 4 vCPUs (AMD EPYC).", "r²SCAN single point with band energies, 6 runs (10 atoms, 162 k-points): from 13 s (bands at 98 k-points) to 30 s (bands at 320 k-points) on 16 vCPUs (AMD EPYC), summing to 2.2 min.", "BoltzTraP2, band interpolation and Boltzmann transport, 4 runs (10 atoms, 9 bands): from 11 s (44 irreducible k-points) to 16 s (507 irreducible k-points) on 4 vCPUs (AMD EPYC), summing to 55 s.", "Together these used 41 vCPU-minutes."]}}